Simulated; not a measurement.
{"formula": "TiZn12", "space_group": "I4/mmm", "property": "magnetic ground state among collinear orders", "method": {"name": "r²SCAN", "program": "dft", "known_error": "On metals with no moment on V to Ni or in an f shell in our tests, it told rightly whether a magnet has a net moment or is an antiferromagnet in 4 of 7, gave moments to 7 of 18 that have no magnetic order, and made weak magnets' moments several times too large. Its competing phases and elements may have used any of our builds. Put on one zero, their energies agreed within 0.13 meV per atom in nine of ten, but about one magnetic run in fifty ended in another state."}, "notes": ["The moments are spins alone, and a site's is that within a sphere whose radius is about 0.4 of its atom's shortest bond.", "r²SCAN can give a metal moments that are too large, or that the real one lacks, and can choose the wrong order."], "caution": "Some of these results are doubtful; see the notes after them.", "structure": {"cell": {"a": 8.57, "c": 5.083}, "sites": [["Ti", "2a", 0, 0, 0], ["Zn", "8f", 0.25, 0.25, 0.25], ["Zn", "8i", 0.3495, 0, 0], ["Zn", "8j", 0.2892, 0.5, 0]], "relaxed_in": "r²SCAN", "starting_structure": "a guess, made by putting other elements into another crystal's structure, and relaxing or resizing it with learned potentials"}, "values": {"magnetic_order": "antiferromagnetic", "kind_of_order_is_decided_in_this_method": true, "net_moment_μB_per_formula_unit": 0.0, "site_moments_μB": {"Ti": [0.91, -0.91]}, "list_of_orders": [{"order": "the ground state's order (spins opposed in none of the Ti–Ti pairs at 5.10 Å and all at 6.56 Å)", "energy_meV_per_magnetic_atom": -13.6}, {"order": "spins opposed in none of the Ti–Ti pairs at 5.10 Å and half at 6.56 Å", "energy_meV_per_magnetic_atom": -7.5}, {"order": "parallel spins (0.6 μB on Ti)", "energy_meV_per_magnetic_atom": 0}, {"order": "spins opposed in all of the Ti–Ti pairs at 5.10 Å and half at 6.56 Å (0.2 μB on Ti)", "energy_meV_per_magnetic_atom": 37}]}, "ground_state": {"method": "r²SCAN", "program": "dft", "energy_above_hull_meV_per_atom": 20}, "notes_on_the_results": {"notes": ["By their coarse meshes of k-points, the list's energies can be several meV off.", "Spins are parallel out to 5.08 Å, and opposed in all of the Ti–Ti pairs at 6.57 Å and in none at 8.57 Å. The spins form alternating (100) layers, 4.3 Å apart.", "This is the lowest state found from five collinear starts. The list's distances and energies, per Ti, are from rougher runs with fewer k-points, on the structure relaxed from parallel spins. With the two compared states relaxed and with the full k-points, this state lies 17.2 meV per Ti below parallel spins. The list leaves out the state without moments, which lies at +53."]}}